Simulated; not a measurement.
{"formula": "AlPSe4", "space_group": "P-42c", "property": "lattice thermal conductivity", "of": {"temperature_K": 600}, "method": {"name": "the phonons' Boltzmann equation with three-phonon, four-phonon and isotope scattering, and wave-like tunnelling between branches, on forces from r²SCAN+rVV10", "program": "The DFT code, phono3py 4.13 and FourPhonon 1.3, with our own scripts for the force constants", "known_error": "Our test against measurement left out runs that failed such a check."}, "notes": ["The crystal is taken as perfectly ordered, and any mixing of its elements on one kind of site, as in a solid solution, would usually lower the conductivity, and greatly if their masses differ widely.", "Wavevectors q are in the reciprocal axes of the conventional cell.", "The remaining notes are on the crystal's structure and ground state.", "The gap in r²SCAN+rVV10 is typically 20 to 30% too narrow, by our tests."], "caution": "Some of these results are doubtful; see the notes after them.", "values": {"conductivity_W_per_m_K": null}, "structure": {"cell": {"a": 6.046, "c": 9.042}, "sites": [["Al", "2a", 0, 0, 0.25], ["P", "2b", 0.5, 0, 0.25], ["Se", "8n", 0.2048, 0.271, 0.6134]], "relaxed_in": "r²SCAN+rVV10", "starting_structure": "a guess, made by putting other elements into another crystal's structure, and relaxing or resizing it with learned potentials"}, "ground_state": {"method": "r²SCAN+rVV10", "program": "dft", "energy_above_hull_meV_per_atom": 0, "magnetic_order": "none"}, "notes_on_the_results": {"notes": ["The conductivity isn't settled, since much of the heat would pass by tunnelling between modes, which this method overestimates in a crystal of weakly bound layers, chains or molecules.", "The solution itself came to 0.97 W/(m K), as a mean over directions. That and the figures below may be far off, and count as no values. The force constants were fitted to the forces in 118 randomly displaced supercells, with Born charges found by perturbation theory with r²SCAN.", "By direction, the solution came to 1.30 W/(m K) in the plane of a and b, and 0.32 along c. The lowest isn't settled, since much of it is tunnelling between modes, which this method overestimates across weakly bound layers or chains. The middle principal value, 1.30, may be too high, since 20% of it is tunnelling between modes, which this method overestimates across weakly bound chains or molecules.", "The heat capacity is 1.46 MJ/(m³ K). In displacements as large as classical thermal motion's, the cubic forces are 23% of the harmonic ones. The strongest bonds set that figure, which says little of a loosely held atom. Over all the modes, most of which carry little heat, the phonons' widths are on average 5.4% of their frequencies, and would be 3.0% without four-phonon scattering. Four-phonon collisions make 25% of the scattering of those that carry the heat.", "Half of the heat is carried by phonons below 99 cm⁻¹, and nine tenths below 226, in a spectrum that reaches 478 and whose widest gap runs from 237 to 305. Half is carried by free paths of over 4.1 nm, in modes that hold 4.0% of the heat capacity. Half is carried by phonons that are faster than 2.2 km/s, and half by those that live longer than 1.7 ps. These medians follow whichever modes still carry the heat, so more scattering can raise them.", "By frequency, in steps of 50 cm⁻¹ from zero, the shares of the heat are 40, 12, 15, 20, 3, 0, 0, 4 and 4%, with 2% above 450. By branch, counted from the lowest at each wavevector, the first 6 carry 12, 14, 13, 1, 1 and 1%, and the other 30 together 59%.", "These are the 8 modes with the largest shares of the heat on this mesh of 847 wavevectors, each with its number of equivalent wavevectors, its frequency, speed and lifetime, and their joint share: branch 3 at q = (1/11, 0, 0), ×4, 19 cm⁻¹, 3.5 km/s, 25 ps, 4.2%; branch 3 at q = (1/11, 0, 1/7), ×8, 23 cm⁻¹, 3.1 km/s, 8.4 ps, 2.0%; branch 2 at q = (2/11, 1/11, 0), ×8, 20 cm⁻¹, 3.0 km/s, 12 ps, 1.9%; branch 2 at q = (2/11, 1/11, 1/7), ×16, 24 cm⁻¹, 2.5 km/s, 7.2 ps, 1.6%; branch 3 at q = (1/11, 1/11, 0), ×4, 20 cm⁻¹, 2.7 km/s, 17 ps, 1.4%; branch 2 at q = (1/11, 1/11, 1/7), ×8, 21 cm⁻¹, 2.2 km/s, 12 ps, 1.2%; branch 2 at q = (1/11, 1/11, 0), ×4, 18 cm⁻¹, 2.3 km/s, 19 ps, 1.2%; branch 2 at q = (1/11, 0, 1/7), ×8, 11 cm⁻¹, 1.4 km/s, 21 ps, 1.0%. The modes nearest Γ also stand for the longer waves that the mesh misses, so their shares, and those of the lowest frequencies, depend on the mesh. The four-phonon rates are sampled at random, so the lifetime and share of a mode that is scattered mostly that way can be far off.", "It would be 39% higher without four-phonon scattering, 1% higher with one isotope of each element, and 1% lower by relaxation times, which treat every collision as resisting the flow. Tunnelling between modes gives 21% of it, or 0.20 W/(m K), which is left out of the shares of the heat above. Our own correction for the longest sound waves, which phono3py's mesh samples poorly, gives 5% of the conductivity. In grains of 100 nm, whose walls scatter every phonon, it is 0.90 W/(m K), or 93% as much. That includes 0.20 W/(m K) of tunnelling, which was calculated again with the walls' scattering added to the modes' widths. Of the heat in those grains, tunnelling aside, half is carried below 100 cm⁻¹ and nine tenths below 375, and the lowest three branches carry 33%. Tunnelling isn't calculated again for the mean values without four-phonon scattering and with one isotope of each element, but is held at 0.20 W/(m K).", "By the fitted force constants, the lowest optical mode at Γ is 47 cm⁻¹, with 99% of its kinetic energy on Se; and the lowest mode of the waves that double the cell, at X, is 24 cm⁻¹, moving the atoms mostly perpendicular to c, with 89% of its kinetic energy on Se. Under 40 cm⁻¹ the fit can be off by tens of cm⁻¹, and can hide a weak instability. A mode can be low because its atoms are heavy, so these shares needn't show which atom is held most loosely.", "At 600 K its phonons are strongly damped. Heat then also shifts their frequencies, which is left out, and can change the value by a third or more.", "A separate calculation of its harmonic spectrum, by frozen waves, found no imaginary mode at its own wavevectors."]}, "run_times": {"this_property": ["Drawing of randomly displaced supercells: 1 s on 4 vCPUs (AMD EPYC).", "r²SCAN+rVV10 single point, 122 runs: from 6 s (36 atoms, 2×2×2 k-mesh) to 31 s (60 atoms, 12 k-points) on 16 vCPUs (AMD EPYC), summing to 29 min.", "r²SCAN DFPT permittivity and Born charges with their ground state (12 atoms, 75 k-points, further k-points of its own for the field's response): 15 s on 16 vCPUs (AMD EPYC).", "phono3py and FourPhonon, phonon Boltzmann transport with three-phonon scattering and randomly sampled four-phonon processes, after a fit of force constants to given forces (12 atoms, 847 three-phonon q-points): 3.7 min on 16 vCPUs (AMD EPYC).", "Together these used 8.7 vCPU-hours."]}}